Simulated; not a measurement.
{"formula": "Lu3BiO3", "space_group": "C2/m", "property": "infrared spectrum", "method": {"name": "r²SCAN, from the harmonic vibrations at Γ and the Born charges", "program": "dft", "known_error": "In our tests of r²SCAN on 200 measured infrared and Raman lines of 41 crystals, half of the frequencies were within 1.6% and nine in ten within 7%, soft ones worst, but no intensity was compared with a measurement."}, "notes": ["By symmetry, the optical modes are 14Ag + 7Bg, seen in Raman spectra alone; and 6Au + 12Bu, seen in infrared spectra alone.", "Only a few kinds of bond are examined in naming a mode's motion, so it may also stretch others.", "The lines are at their harmonic, transverse frequencies. Stability away from Γ wasn't calculated. Intensities are areas, averaged over directions and for a mole of the formula as it's written. A relative one has the largest as 100, and is null where symmetry forbids the line. Brackets give the direction of the field that is absorbed. Only the main shares of the kinetic energy are given.", "The values leave out spin–orbit coupling."], "caution": "Some of these results are doubtful; see the notes after them.", "structure": {"cell": {"a": 12.823, "b": 3.799, "c": 11.508, "beta": 118.26}, "sites": [["Lu", "4i", 0.1221, 0, 0.4412], ["Lu", "4i", 0.129, 0, 0.9038], ["Lu", "4i", 0.3454, 0, 0.7956], ["Bi", "4i", 0.3824, 0, 0.3198], ["O", "4i", 0.0618, 0, 0.1873], ["O", "4i", 0.3109, 0, 0.5927], ["O", "4i", 0.3372, 0, 0.9855]], "relaxed_in": "r²SCAN", "starting_structure": "a guess, made by putting other elements into another crystal's structure, and relaxing or resizing it with learned potentials"}, "values": {"infrared_active_lines": 18, "strongest_line_cm-1": null}, "ground_state": {"method": "r²SCAN", "program": "dft", "energy_above_hull_meV_per_atom": 45, "magnetic_order": "none"}, "notes_on_the_results": {"notes": ["In r²SCAN the gap is only 0.28 eV, under the 0.3 eV that we ask of an infrared spectrum. So the spectrum's numbers are only as calculated, and none but the number of lines counts as a value.", "The Born charges, as means over directions and each element's atoms, are 4.16 for Lu, −2.73 for Bi and −3.25 for O. A line's dipole needn't follow from the mean Born charges, since their principal values run from 2.94 to 5.05 for Lu, from −4.03 to −1.89 for Bi and from −4.89 to −2.01 for O.", "The remaining notes are on the crystal's structure and ground state.", "In r²SCAN, a gap as narrow as this crystal's is often half the real one, or less."]}, "run_times": {"this_property": ["r²SCAN DFPT Γ-point phonons, permittivity and Born charges with their ground state (14 atoms, 160 k-points, 640-point k-mesh for the density and further k-points of its own for the field's response): 11 min on 16 vCPUs (Intel Xeon)."]}}